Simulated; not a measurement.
{"reaction": "Mo(NH2)3Cl + NH3 → Mo(NH2)4 + HCl", "what": "Protolysis in the gas: the NH2 of NH3 takes the place of Cl on Mo, and that leaves with its H.", "about": "One reaction of two uncharged molecules in the gas. The first is a precursor for atomic layer or chemical vapour deposition, a fragment of one or the product of its earlier exchanges, and the other a co-reactant, etchant, by-product or radical that it may meet. Such reactions run where doses overlap, and are only analogues of those on a surface. The reaction was listed by rule, so the same pair may react faster in another way, and its molecules may never have been made. Each is taken as a monomer, though some, such as BH3 and many of Al's, dimerise. Formulas show which atoms are joined, and no multiple bonds.", "method": {"program": "PySCF 2.15.1, in Gaussian basis sets with density fitting. Elements beyond Kr have scalar-relativistic core potentials, and lighter ones no relativity.", "search": "The learned potential OrbMol-v2 searched each molecule's shapes, conformers and spins. It sought the path from random guesses with the bonds half made, and by drawing the free molecules together, and followed each saddle down on both sides. Isomers of one complex are taken to interconvert freely.", "structures": "The lowest few forms of each molecule and the lowest path's saddles were relaxed in ωB97X-D3(BJ), in def2-TZVP with def2-SVP on C and H. So were that path's intermediates, and the reactants' complex and the deepest one where the potential binds them by over 34 kJ/mol, in one whole spin. That functional also gave the harmonic vibrations (by finite differences), the dipoles, the Mayer bond orders and the Hirshfeld charges, whose free atoms are spherical, spin-restricted Hartree–Fock ones.", "energies": "Single points on those structures in def2-TZVPD, with no counterpoise correction. ωB97M-V is the main method, and each molecule has the spin that is lowest in it. Open shells are unrestricted, and so is a singlet saddle, pair's complex or molecule with a partly filled d shell, where ωB97X-D3(BJ) finds that lower. Those states were tested for stability only in that functional, from which the others start. The d⁰ molecules of Cr, Ru and Os were tested too, unless a doubt says otherwise, but are taken as open shells only where all four functionals prefer that by 8 kJ/mol or more, since exact exchange favours it. Other singlet molecules are restricted and untested. r²SCAN has no exact exchange, and usually puts barriers too low. Spin–orbit coupling is left out, but for the levels of free O, OH and halogen atoms, which are from separate first-order PBE0 runs in our DFT code.", "CCSD(T)": "On restricted Hartree–Fock orbitals with a frozen core, in def2-TZVPP, plus MP2's change on going to def2-QZVPP. It isn't extrapolated to a complete basis. Transition metals' outer s and p shells, and the d shells of Ga to Br and In to I, are correlated in these valence bases with no counterpoise correction, which overbinds their saddles and complexes (by up to 26 kJ/mol, or 39%, in a few tests in MP2).", "thermal_terms": "Ideal gases at 1 bar, of rigid rotors with unscaled harmonic vibrations, each in one conformer. The entropy of modes under about 100 cm⁻¹ is damped by Grimme's formula. All the methods share these terms.", "rates": "Transition-state theory from the free reactants over each saddle, with Eckart's tunnelling. That is in series with their meeting, as hard spheres 5 Å across, and with the products' parting, by detailed balance with such a meeting (or for a single product, with its falling apart at kT/h). They're forward rates, in the limit of high pressure, with any complex in a steady state. An error of 10 kJ/mol changes one eightfold at 300 °C. The shared entropies' error can be tenfold too, and isn't in the spread."}, "known_errors": ["Against measurements on small molecules, ωB97M-V missed three of our five marks. Its reaction enthalpies are off by 7 kJ/mol on average (8%) in 27 cases with no transition metal, which passed, and by 20 (24%) in 14 with one, which missed. Its 16 rates of abstraction are off threefold on average, which passed. Its 12 other rates are off twentyfold, and their changes between like cases by 106%, which missed. The worst are its only two of transition metals: Ti(NMe2)4 with NH3 is ten million times too slow, for no known reason, and Fe(CO)4 with H2, which changes spin, 20,000 times too fast. Its 20 activation energies are off by 7 kJ/mol (42%), which missed. In that order CCSD(T), which lacks that Ti case, is off by 6%, 16%, elevenfold, eightfold and 21%. Four more cases have no calculated rate. Nearly all the rates are of silanes and germanes, and none is of Mo, W, Ru, Rh or Ir, nor of an exchange between centres, a silylation, an addition to an oxo or a transfer of O.", "In 47 random cases with a rate, most of them small, a separate search from other random starts gave one over ten times higher in 1 (2%), by 300,000 times, and over ten times lower in 2.", "DFT refines only the potential's lowest saddle for a stage, unless that fails. "], "molecules": {"Mo(NH2)3Cl": {"spin": "triplet", "other_spins_over_it_kJ_mol": {"singlet": {"ωB97M-V": 14.8, "PW6B95-D3(BJ)": 10.7, "PBE0-D3(BJ)": 20.5, "r²SCAN-D4": 30.3}}, "reacting_bonds": ["Mo–Cl 2.32 Å, order 0.97"], "charges_e": ["Mo +0.70"], "dipole_D": 3.65, "symmetry_number": 1}, "NH3": {"spin": "singlet", "reacting_bonds": ["H–N 1.01 Å, order 1.00"], "dipole_D": 1.7, "symmetry_number": 3}, "Mo(NH2)4": {"spin": "singlet", "other_spins_over_it_kJ_mol": {"triplet": {"ωB97M-V": 28.1, "PW6B95-D3(BJ)": 31.7, "PBE0-D3(BJ)": 23.0, "r²SCAN-D4": 14.5}}, "reacting_bonds": ["Mo–N 1.93 Å, order 1.09"], "charges_e": ["Mo +0.68"], "dipole_D": 0.0, "symmetry_number": 4}, "HCl": {"spin": "singlet", "reacting_bonds": ["H–Cl 1.28 Å, order 0.99"], "dipole_D": 1.26, "symmetry_number": 1}}, "reaction_enthalpy_at_298_K_kJ_mol": {"ωB97M-V": 85.2, "PW6B95-D3(BJ)": 85.9, "PBE0-D3(BJ)": 94.4, "r²SCAN-D4": 105.4, "CCSD(T)": 82.4, "range": "23.0 kJ/mol, 25% of their mean size", "signs": "agree"}, "of_which_zero_point_kJ_mol": -4.9, "reaction_entropy_at_298_K_J_mol_K": -33.7, "ωB97M-V_reaction_free_energy_at_1_bar_kJ_mol": {"100 °C": 97.8, "200 °C": 101.1, "300 °C": 104.4, "400 °C": 107.6}, "paths": [{"whole_spin": "singlet", "tries": 76, "path": "The lowest found. A lower one may exist.", "stages": [{"no_barrier": "On the potential the free products can fall together into the reactants' complex with no barrier. ωB97X-D3(BJ) single points at 20 places on that approach, from +25 to -158 kJ/mol over those molecules in their lowest spins, show none over 4 kJ/mol, though one between two of them wouldn't show, and that functional and basis tend to bind more than ωB97M-V does."}]}, {"whole_spin": "triplet", "tries": 76, "path": "The lowest found. A lower one may exist.", "stages": [{"no_barrier": "On the potential the free products can fall together into the reactants' complex with no barrier. ωB97X-D3(BJ) single points at 18 places on that approach, from +18 to -175 kJ/mol over those molecules in their lowest spins, show none over 4 kJ/mol, though one between two of them wouldn't show, and that functional and basis tend to bind more than ωB97M-V does."}], "lowest_complexes_found": [{"what": "the reactants' complex", "enthalpy_over_the_free_reactants_at_298_K_kJ_mol": {"ωB97M-V": -84.1, "PW6B95-D3(BJ)": -78.3, "PBE0-D3(BJ)": -81.4, "r²SCAN-D4": -79.1, "range": "5.8 kJ/mol, 7% of their mean size", "signs": "agree"}, "entropy_at_298_K_J_mol_K": -136.2, "parting": ["Mo–Cl 2.34 Å, order 0.85", "H–N 1.02 Å, order 0.97"], "forming": ["Mo–N 2.32 Å, order 0.32", "H–Cl 3.04 Å, order 0.00"], "charge_on_the_first_reactants_atoms_e": -0.23, "spin_on_them": 1.96}]}], "rates": {"whole_spin": "singlet", "no_saddle": "The methods enter only by the reaction's free energy, so their agreement says nothing of the rate's error.", "°C": [100, 200, 300, 400], "log10_rate_constant_cm3_per_molecule_and_s": {"ωB97M-V": [-23.1, -20.5, -18.8, -17.6], "PW6B95-D3(BJ)": [-23.2, -20.6, -18.9, -17.7], "PBE0-D3(BJ)": [-24.4, -21.5, -19.7, -18.3], "r²SCAN-D4": [-25.9, -22.7, -20.7, -19.2], "CCSD(T)": [-22.7, -20.2, -18.6, -17.4], "range": [3.2, 2.5, 2.1, 1.8]}, "ωB97M-V_log10_chance_per_collision": [-13.8, -11.3, -9.7, -8.5], "ωB97M-V_limited_at_300_°C_by": "the products' parting, so this is only a ceiling, and the need to line up can make the real rate far lower"}, "doubts": ["Some of these results are doubtful; see the notes after them."], "notes_on_the_results": {"doubts": ["The rate is the singlet path's, which the reactants in their lowest spins can reach only by a change of spin. That crossing wasn't calculated, and can make it far slower."]}, "run_times": ["search over shapes, conformers and spins, with the learned potential OrbMol-v2, 4 runs (2 to 13 atoms): 10 to 114 s each on 4 vCPUs (AMD EPYC).", "ωB97X-D3(BJ) relaxations and vibrations, and single points in four functionals, in PySCF, 2 runs (11 to 13 atoms): 1,510 to 2,443 s each on 8 vCPUs (AMD EPYC, Intel Xeon).", "ωB97X-D3(BJ) relaxations and vibrations, and single points in four functionals, in PySCF, 2 runs (2 to 4 atoms): 8 to 16 s each on 4 vCPUs (AMD EPYC).", "search for a reaction's path, with the learned potential OrbMol-v2, 2 runs (15 atoms): 356 to 531 s each on 16 vCPUs (AMD EPYC).", "ωB97X-D3(BJ) single points along a path, in PySCF, 2 runs (15 atoms): 1,123 to 1,213 s each on 8 vCPUs (AMD EPYC, Intel Xeon).", "ωB97X-D3(BJ) relaxation of a complex, its vibrations, and single points in four functionals, in PySCF (15 atoms): 1,403 s on 8 vCPUs (AMD EPYC).", "CCSD(T) in a triple-zeta basis, and MP2 in that and a quadruple-zeta one, in PySCF, 2 runs (11 to 13 atoms): 1,169 to 5,594 s each on 16 vCPUs (AMD EPYC, Intel Xeon).", "CCSD(T) in a triple-zeta basis, and MP2 in that and a quadruple-zeta one, in PySCF, 2 runs (2 to 4 atoms): 4 to 8 s each on 4 vCPUs (AMD EPYC)."]}